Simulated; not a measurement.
{"material": "amorphous Si₇₄Ta₁₉Y₇ oxynitride with 39% N", "family": "silicate, aluminate and oxynitride glasses", "design": {"Al": 0, "Mg": 0, "Sr": 0, "La": 0, "Y": 7, "Sc": 0, "Ta": 19, "Ti": 0, "nitrogen": 39}, "nominal_atomic_percent": {"Si": 27.17, "Ta": 6.97, "Y": 2.57, "O": 38.6, "N": 24.68}, "method": "One small cell of this glass, which a learned potential quenched from the melt. r²SCAN in the DFT code relaxed the atoms without spin, in a cell whose volume the potential had set, and HSE06 was run on the result. A gap lies between a cell's highest filled and lowest empty levels at Γ, so tail and defect states count. The formation energy is from the elements' crystals and O₂ and N₂ molecules, with no correction. The quench is many orders of magnitude faster than any real melt's, and the glass has no hydrogen or pores, so a deposited film may be denser or lighter. This composition may crystallise, unmix or lose nitrogen when it is really melted.", "check_against_measurements": "None of these values has been checked against measurements.", "atoms_in_the_cell": {"N": 20, "O": 32, "Si": 22, "Ta": 6, "Y": 2}, "shows_crystalline_order": false, "formation_energy_ev_per_atom": -2.124, "r2scan_gap_ev": 2.753, "hse06_gap_ev": 3.679, "relaxation": {"converged": true, "steps": 12, "energy_change_ev": -0.288, "largest_force_left_ev_per_angstrom": 0.029}, "structure_from_the_learned_potential": {"cubic_cell_side_angstrom": 10.312, "positions_angstrom": {"N": [[5.576, 1.865, 1.856], [1.946, 5.579, 7.8], [0.817, 4.232, 0.016], [0.565, 6.92, 10.285], [0.106, 2.637, 6.145], [2.56, 6.066, 5.049], [8.778, 5.195, 1.379], [0.699, 5.868, 2.573], [1.692, 3.254, 3.804], [3.587, 7.465, 0.28], [3.841, 5.85, 2.742], [6.529, 9.885, 6.737], [3.813, 9.448, 7.895], [8.807, 8.959, 3.257], [4.079, 2.096, 3.662], [8.089, 0.381, 1.042], [9.271, 3.81, 4.146], [7.204, 2.124, 9.766], [7.736, 7.801, 0.978], [4.3, 1.046, 9.947]], "O": [[0.747, 8.953, 4.384], [10.025, 1.673, 9.838], [1.909, 2.691, 8.262], [1.588, 8.646, 1.837], [7.631, 5.345, 5.574], [3.353, 8.266, 3.881], [10.243, 1.123, 3.838], [2.468, 0.29, 3.382], [5.309, 6.463, 4.904], [3.406, 4.841, 0.418], [2.056, 1.923, 0.949], [8.092, 7.752, 7.833], [1.993, 9.152, 9.587], [6.661, 1.257, 4.394], [4.215, 10.215, 5.33], [4.99, 1.528, 7.233], [5.891, 5.826, 0.946], [1.178, 0.277, 7.539], [2.442, 1.63, 5.851], [7.625, 2.211, 6.528], [8.97, 4.561, 7.816], [4.404, 3.807, 8.706], [8.466, 10.212, 8.603], [10.067, 2.816, 1.866], [4.114, 9.732, 1.497], [8.819, 10.282, 5.58], [0.069, 6.361, 5.991], [6.126, 9.043, 9.241], [7.615, 2.935, 2.205], [1.61, 8.052, 7.064], [6.006, 3.895, 4.082], [7.244, 6.159, 3.202]], "Si": [[8.192, 9.14, 1.742], [5.738, 2.351, 3.544], [7.08, 1.802, 1.166], [7.382, 6.28, 1.499], [7.334, 9.124, 8.084], [0.257, 2.639, 4.397], [2.026, 9.016, 3.336], [1.866, 7.894, 0.387], [9.699, 9.974, 4.241], [2.115, 9.33, 7.926], [4.254, 6.057, 1.07], [8.56, 0.986, 9.763], [8.934, 3.81, 2.448], [3.886, 6.774, 4.19], [6.469, 5.401, 4.452], [0.158, 5.589, 0.941], [1.338, 1.824, 7.014], [4.855, 10.243, 6.807], [7.394, 0.744, 5.782], [1.66, 6.502, 6.43], [0.621, 2.616, 0.53], [3.295, 1.042, 4.654]], "Ta": [[2.446, 4.346, 9.075], [5.325, 2.233, 8.925], [4.375, 9.286, 9.88], [8.731, 3.717, 6.209], [3.695, 1.234, 1.728], [2.138, 4.982, 3.412]], "Y": [[9.421, 6.757, 4.045], [9.747, 6.514, 8.268]]}}, "structure_relaxed_by_dft": {"cubic_cell_side_angstrom": 10.312, "positions_angstrom": {"N": [[5.537, 2.013, 1.778], [1.938, 5.573, 7.84], [0.749, 4.229, 10.286], [0.554, 6.939, 10.303], [0.093, 2.605, 6.117], [2.57, 6.051, 5.04], [8.772, 5.226, 1.442], [0.749, 5.819, 2.575], [1.708, 3.24, 3.82], [3.609, 7.484, 0.301], [3.946, 5.892, 2.781], [6.531, 9.901, 6.709], [3.833, 9.45, 7.872], [8.833, 8.918, 3.242], [4.13, 2.059, 3.599], [8.033, 0.36, 1.042], [9.273, 3.822, 4.13], [7.216, 2.13, 9.763], [7.674, 7.797, 0.963], [4.302, 1.019, 9.961]], "O": [[0.779, 8.989, 4.391], [10.026, 1.61, 9.841], [1.894, 2.675, 8.266], [1.625, 8.645, 1.856], [7.654, 5.351, 5.552], [3.371, 8.291, 3.93], [10.232, 1.126, 3.791], [2.473, 0.319, 3.387], [5.311, 6.508, 5.004], [3.281, 4.891, 0.519], [2.047, 1.965, 0.92], [8.078, 7.741, 7.814], [2.038, 9.136, 9.57], [6.673, 1.293, 4.353], [4.238, 10.28, 5.319], [4.978, 1.55, 7.287], [5.879, 5.788, 0.896], [1.191, 0.262, 7.489], [2.513, 1.698, 5.885], [7.622, 2.205, 6.524], [8.951, 4.498, 7.829], [4.38, 3.815, 8.852], [8.458, 10.18, 8.611], [10.038, 2.799, 1.841], [4.176, 9.755, 1.53], [8.816, 10.291, 5.536], [0.068, 6.307, 6.015], [6.11, 9.033, 9.212], [7.603, 2.888, 2.271], [1.632, 8.023, 7.056], [5.969, 3.935, 4.115], [7.176, 6.179, 3.199]], "Si": [[8.162, 9.116, 1.752], [5.771, 2.419, 3.481], [7.056, 1.812, 1.147], [7.334, 6.276, 1.499], [7.333, 9.115, 8.053], [0.258, 2.644, 4.361], [2.063, 9.036, 3.352], [1.882, 7.89, 0.398], [9.716, 9.97, 4.207], [2.133, 9.319, 7.899], [4.251, 6.055, 1.101], [8.532, 0.969, 9.769], [8.925, 3.788, 2.453], [3.909, 6.792, 4.217], [6.442, 5.439, 4.479], [0.174, 5.588, 0.955], [1.348, 1.83, 6.998], [4.858, 10.276, 6.8], [7.395, 0.752, 5.731], [1.667, 6.46, 6.43], [0.597, 2.605, 0.505], [3.295, 1.104, 4.637]], "Ta": [[2.421, 4.331, 9.098], [5.32, 2.242, 8.973], [4.374, 9.257, 9.859], [8.728, 3.708, 6.214], [3.694, 1.228, 1.709], [2.216, 4.947, 3.388]], "Y": [[9.409, 6.61, 4.012], [9.719, 6.469, 8.277]]}}, "run_times": ["a learned potential's quench at 7 K/ps in LAMMPS, 4 melts to a run, 4 runs (398 to 403 atoms): 3,287 to 3,495 s each on 4 vCPUs (AMD EPYC, Intel Xeon).", "a learned potential's quench of 6 small cells in LAMMPS (82 atoms): 223 s on 4 vCPUs (AMD EPYC).", "r²SCAN relaxation, 6 runs (76 to 82 atoms): 25 to 60 s each on 16 vCPUs (AMD EPYC, Intel Xeon).", "r²SCAN single point, 6 runs (76 to 82 atoms): 5 to 22 s each on 16 vCPUs (AMD EPYC, Intel Xeon).", "HSE06 single point, 6 runs (76 to 82 atoms): 12 to 19 s each on 16 vCPUs (AMD EPYC, Intel Xeon)."]}